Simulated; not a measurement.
{"formula": "La6Au2Al", "space_group": "Immm", "property": "orbital make-up of the electronic states", "method": {"name": "r²SCAN, with Löwdin's projections of the states", "program": "our DFT code", "known_error": "In our tests on 61 crystals, our DFT code and VASP agreed within 0.05 eV on a centre and 1 point on a share nine times in ten, but another choice of orbitals often changes a share by 10 to 60% of itself, and typically moves a centre by 0.1 eV, or by 0.3 for an early metal's d and 0.7 for a metal's p."}, "notes": ["Our DFT code projects the states on free atoms' orbitals, made orthogonal by Löwdin's method, and our own script averages over energy, so counts and shares are approximate.", "A shell's centre is the mean energy of the middle 80% of its filled states, over all its element's atoms, and its marks are the means around their 10% and 90% points. Its count includes its share of the bonds, so a formally empty shell has one too.", "Energies are from the Fermi level, and states are counted down to −12 eV, or −17 for La 5d and Al 3p. A shell may have gaps between its marks, so its centre is a mean and needn't be a level. Weight in a distant band can pull a mark far out, and the centre too.", "Densities of states are of both spins, and are converged to about 5%, except beside narrow peaks and in dips. Those at the Fermi level are averaged over about 0.1 eV, so beside a steep edge they take in its tail.", "The rest of the states lies in shells that aren't named, such as most elements' outer s, or in no orbital, as between the atoms. Most metals' empty p shells aren't projected on, so their neighbours' counts and shares take in part of that weight.", "The d shell of La is wide enough to take in part of the neighbours' states, so its weight in the filled states and at the Fermi level can be too high.", "The f shell of La is empty in the free atom, so its count is mixed in from other states, and its weight in the filled states and at the Fermi level depends much on the projection.", "These states are calculated without spin–orbit coupling, which would split Au 5d."], "caution": "The crystal's structure or ground state is in some doubt; see the notes after the results.", "structure": {"cell": {"a": 10.574, "b": 10.026, "c": 10.788}, "sites": [["La", "8l", 0, 0.2004, 0.1574], ["La", "8m", 0.3135, 0, 0.2499], ["La", "8n", 0.3347, 0.2803, 0], ["Au", "4e", 0.1846, 0, 0], ["Au", "4i", 0, 0, 0.3623], ["Al", "2b", 0, 0.5, 0.5], ["Al", "2d", 0.5, 0, 0.5]], "relaxed_in": "r²SCAN", "starting_structure": "a guess, made by putting other elements into a known structure and scaling its cell"}, "values": {"filled_shells": {"La 5d": {"electrons_per_atom": 2.2, "centre_eV": -1.39, "lower_mark_eV": -4.8, "upper_mark_eV": -0.2}, "La 4f": {"electrons_per_atom": 0.1, "centre_eV": -1.29, "lower_mark_eV": -5.0, "upper_mark_eV": -0.1}, "Au 5d": {"electrons_per_atom": 9.5, "centre_eV": -5.16, "lower_mark_eV": -5.6, "upper_mark_eV": -4.7}, "Al 3p": {"electrons_per_atom": 2.1, "centre_eV": -1.38, "lower_mark_eV": -2.4, "upper_mark_eV": -0.4}}, "states_at_the_fermi_level_per_eV_per_atom": 1.15, "mean_states_per_eV_per_atom_in_ranges_from_the_fermi_level": {"−1.5 to 0 eV": 0.93, "−0.3 to 0 eV": 1.16, "0 to 0.3 eV": 1.28, "0 to 1.5 eV": 1.54}, "shares_at_the_fermi_level_percent": {"La 5d": 71, "La 4f": 8, "Al 3p": 4, "Au 5d": 1, "the rest": 16}, "states_at_the_fermi_level_per_eV_per_atom_of_its_element": {"La 5d": 1.22, "La 4f": 0.14, "Au 5d": 0.074, "Al 3p": 0.43}}, "ground_state": {"method": "r²SCAN", "program": "our DFT code", "energy_above_hull_meV_per_atom": 66, "magnetic_order": "none"}, "notes_on_the_results": {"notes": ["Within 1.5 eV of the Fermi level the density of states, per eV and atom and averaged over about 0.1 eV, is highest (2.46) at the upper end of that range. Within 1.5 eV of the Fermi level it is lowest (0.77) at −1.40 eV.", "The remaining notes are on the crystal's structure and ground state.", "The crystal's relaxation moved far from the starting structure."]}, "run_times": {"this_property": ["Our DFT code, r²SCAN single point with density of states (18 atoms, 5×5×5 k-mesh, 9×9×9 k-mesh for the density of states): 71 s on 16 vCPUs (AMD EPYC)."]}}